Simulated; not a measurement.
{"property": "cleavage", "host": "CdSe", "host_structure": "zinc-blende", "plane": "(1 1 1)", "series": ["The cleavage of zinc-blende CdSe", "The cleavage of zinc-blende crystals on (1 1 1)"], "definition": "The work of separation is the energy to part the crystal at a cut, per unit area, and so is the sum of the two new faces' energies. The rigid one moves the two sides apart with no atom relaxed, and the traction is its slope with the opening. The cut is the one with the lowest relaxed work that was found in the plane's own cell, and the lowest work also counts any wider cell that was searched. Griffith's toughness is the stress intensity at which a sharp mode-I crack on this plane releases the lowest work, by anisotropic elasticity in plane strain. It is given as a range over the directions of the crack's front. It leaves out lattice trapping and plastic flow, so a ductile metal's real toughness is far higher. The z axis is the plane's normal, so a slab's upper face is (1 1 1).", "method": "r²SCAN in VASP 6.6.1 (a patched build), on 12 atoms that are 21.2 Å thick, in a cell of 4.33 × 4.33 Å at 60°, with about 12.5 Å of vacuum once they're apart. The learned potential PET-MAD ranked 3 cuts of the plane's own cell, and searched the lowest for other forms, in 62 relaxations from shakes and bursts of heat. It searched 1 doubled cell and the 2×2 one likewise, for reconstructions and stepped cuts, in 3538 more. r²SCAN then relaxed the starts that are listed, and every value and structure here is DFT's. No atom was added or removed, and a reconstruction of a longer period would be missed. Proposed forms in which a layer peels off were left out, since in a metastable crystal they begin another phase. So were clean faces on which the search's heat or hard shakes had put an atom on another element's site, or sunk one metal below another, which takes diffusion. The slab's middle, with 4 of its atoms, was held as in the crystal. The rest was relaxed on 27 k-points, and the energy is on 75 k-points, with Gaussian smearing of 0.1 eV and, where its faces differ, a dipole correction. A relaxation had that only if the slab has a gap and its two vacuum levels differ by over 1 eV. The closed cell has the same points in the plane, and its cut was opened by lengthening its third vector, with fewer points along that as it opens. All values are from plane waves to 600 eV and the PAW datasets Cd_GW and Se_GW. Stresses were corrected for the basis's Pulay stress. Moments, parallel on each face, were tried on the atoms that lose bonds, in the rigid cut and in any low slab with a gap under 0.6 eV. A magnetic state is given if it's over 4 meV lower, so where moments are just setting in, a traction can be too high by a few per cent of the peak. PBEsol and r²SCAN+rVV10 repeated the key energies, and the traction at r²SCAN's peak, as single points on its structures, strained to their own lattices, but for r²SCAN+rVV10, which is on r²SCAN's. HSE06 repeated the relaxed work on the unstrained structures and 12 k-points, with r²SCAN's change to the finer mesh added. The other functionals had the starting moments of r²SCAN's magnetic states, and tried no others. Bader's charges are from critic2. Neighbours are listed out to 3.24 Å, or to 1.22 times the nearest one's distance if that is more, and gaps are those on the k-mesh. There is no spin–orbit coupling, zero-point motion or temperature.", "known_errors": "On the cases calculated so far, the main method missed its check against published measurements, most of them taken from abstracts or at second hand: Griffith's toughness was off by 31% (0.18 MPa√m) at the median of 37 measured planes of brittle crystals, and too low in 25, and the order was right in 92% of the pairs whose measurements differ by over 30%. The plane of lowest toughness was one that is seen to cleave most readily in 36 of 47 crystals. In a sample of planes, a finer k-mesh or a thicker slab moved the work by under 1%, but by 3% where a face reconstructs deeply. Single points in a second code, our DFT code, on the same structures gave most works within 2%, and all within about 4%. With dispersion a slab still attracts its images: twice the vacuum raised such functionals' works by up to 0.013 J/m², which is 3% of a layered crystal's. A harder search of the wider cells was then added wherever a wider form competes, except in metallic elements, but such a plane may have a still lower one. The traction is that of the cut of the lowest rigid work, and on the learned potential another cut's peak is over 10% lower in 4% of planes.", "doubts": ["Some of these results are doubtful; see the notes after them."], "rigid_work_of_separation_J_per_m2": {"r2SCAN": 2.03, "PBEsol": 1.867, "r2SCAN+rVV10": 2.22}, "relaxed_work_of_separation_J_per_m2": {"r2SCAN": 1.932, "PBEsol": 1.771, "r2SCAN+rVV10": 2.13, "HSE06": 1.959}, "relaxed_work_of_separation_in_a_wider_cell_J_per_m2": {"r2SCAN": 0.958, "PBEsol": 0.912, "r2SCAN+rVV10": 1.148, "HSE06": 0.891}, "agreement_on_the_lowest_work": "The methods span 0.257 J/m², or 26% of their mean size.", "peak_traction_GPa": {"r2SCAN": 10.5, "PBEsol": 10.2, "r2SCAN+rVV10": 11.1}, "agreement_on_the_traction": "The methods span 0.9 GPa, or 8% of their mean size.", "opening_at_the_peak_r2SCAN_ang": 0.6, "Griffith_toughness_r2SCAN_MPa_sqrt_m": [0.217, 0.222], "stiffness_along_the_normal_r2SCAN_GPa": 82, "cut": {"bonds_broken_in_the_cell": "1 Cd–Se of 2.65 Å", "outermost_atoms": "1 Cd on the upper face and 1 Se on the lower", "gap_between_its_atomic_planes_ang": 2.65, "bonds_broken_per_nm2": 6.1, "rigid_work_per_broken_bond_r2SCAN_eV": 2.06}, "perfect_crystal_r2SCAN": {"space_group": "F-43m (216)", "conventional_cell_to_which_the_indices_refer": {"a_ang": 6.13}, "gap_eV": 1.03, "atoms": [{"element": "Se", "neighbours_ang": "4 Cd at 2.654", "bader_charge_e": -0.8}, {"element": "Cd", "neighbours_ang": "4 Se at 2.654", "bader_charge_e": 0.8}]}, "rigid_opening_r2SCAN": {"columns": ["opening_ang", "energy_J_per_m2", "traction_GPa", "gap_eV"], "rows": ["0 | 0.0 | 0.0 | 1.03", "0.15 | 0.047 | 5.7 | 0.95", "0.3 | 0.158 | 8.72 | 0.79", "0.45 | 0.301 | 10.1 | 0.58", "0.6 | 0.457 | 10.5 | 0.35", "0.8 | 0.665 | 10.1 | 0.0", "1.05 | 0.906 | 9.05 | 0.0", "1.4 | 1.189 | 7.03 | 0.0", "1.9 | 1.468 | 4.16 | 0.0", "2.6 | 1.676 | 2.1 | 0.0", "3.6 | 1.812 | 0.8 | 0.0", "apart | 2.031 | – | 0.0"]}, "starts_on_the_coarser_mesh_r2SCAN": [{"start": "the rigid cut", "work_J_per_m2": 1.93, "ended": "as the one given"}, {"start": "the potential's lowest", "work_J_per_m2": 2.0}, {"start": "a shake of the best", "work_J_per_m2": 1.93}, {"start": "the potential's lowest", "cells": 4, "cut": "another, which is stepped", "work_J_per_m2": 0.96, "ended": "as the one given"}, {"start": "the potential's lowest", "cells": 4, "cut": "another, which is stepped", "work_J_per_m2": 1.16}, {"start": "the potential's lowest", "cells": 4, "work_J_per_m2": 1.59}, {"start": "a shake of the best", "cells": 4, "cut": "another, which is stepped", "work_J_per_m2": 0.96}], "relaxed_slab_r2SCAN": {"slab_gap_eV": 0.0, "work_function_eV": {"upper_face": 2.64, "lower_face": 6.86}, "outermost_atoms_of_the_upper_face": [{"element": "Cd", "depth_ang": 0.0, "moved_outwards_ang": -0.16, "moved_sideways_ang": 0.0, "neighbours_ang": "3 Se at 2.575", "bader_charge_e": 0.64}, {"element": "Se", "depth_ang": 0.61, "moved_outwards_ang": 0.12, "moved_sideways_ang": 0.0, "neighbours_ang": "3 Cd at 2.575, 1 Cd at 2.781", "bader_charge_e": -0.77}], "outermost_atoms_of_the_lower_face": [{"element": "Se", "depth_ang": 0.0, "moved_outwards_ang": 0.01, "moved_sideways_ang": 0.0, "neighbours_ang": "3 Cd at 2.634", "bader_charge_e": -0.65}, {"element": "Cd", "depth_ang": 0.82, "moved_outwards_ang": 0.07, "moved_sideways_ang": 0.0, "neighbours_ang": "3 Se at 2.634, 1 Se at 2.744", "bader_charge_e": 0.78}], "structure": {"cell_ang": [[4.335, 0.0, 0.0], [2.167, 3.754, 0.0], [0.0, 0.0, 31.1]], "atoms_ang": ["Se 2.167 1.251 6.238", "Cd 4.335 2.503 7.060", "Se 4.335 2.503 9.804", "Cd 6.502 3.754 10.602", "Se 6.502 3.754 13.328", "Cd 8.669 5.005 14.213", "Se 8.669 5.005 16.867", "Cd 10.836 6.256 17.752", "Se 10.836 6.256 20.478", "Cd 13.004 7.508 21.281", "Se 13.004 7.508 24.061", "Cd 15.171 8.759 24.669"]}}, "slab_in_the_wider_cell_r2SCAN": {"cell": "8.67 × 8.67 Å at 60°", "sort": "a stepped cut, which shares the atoms otherwise between the sides", "slab_gap_eV": 0.81, "ionisation_energy_of_the_highest_filled_level_which_may_be_a_surface_state_eV": {"upper_face": 5.54, "lower_face": 5.38}, "outermost_atoms_of_the_upper_face": [{"element": "Cd", "depth_ang": 0.0, "neighbours_ang": "2 Se at 2.561, 1 Se at 2.687", "bader_charge_e": 0.74}, {"element": "Se", "depth_ang": 0.01, "neighbours_ang": "2 Cd at 2.561, 1 Cd at 2.654", "bader_charge_e": -0.69}, {"element": "Se", "depth_ang": 0.02, "neighbours_ang": "2 Cd at 2.561, 1 Cd at 2.654", "bader_charge_e": -0.69}, {"element": "Se", "depth_ang": 0.05, "neighbours_ang": "4 Cd at 2.688", "bader_charge_e": -0.82}], "outermost_atoms_of_the_lower_face": [{"element": "Cd", "depth_ang": 0.0, "neighbours_ang": "3 Se at 2.615", "bader_charge_e": 0.81}, {"element": "Se", "depth_ang": 0.86, "neighbours_ang": "3 Cd at 2.594", "bader_charge_e": -0.74}, {"element": "Se", "depth_ang": 1.04, "neighbours_ang": "1 Cd at 2.616, 1 Cd at 2.685, 2 Cd at 2.751", "bader_charge_e": -0.83}, {"element": "Se", "depth_ang": 1.05, "neighbours_ang": "1 Cd at 2.614, 1 Cd at 2.686, 2 Cd at 2.751", "bader_charge_e": -0.83}, {"element": "Cd", "depth_ang": 1.68, "neighbours_ang": "3 Se at 2.685, 1 Se at 2.723", "bader_charge_e": 0.87}], "structure": {"cell_ang": [[8.669, 0.0, 0.0], [4.335, 7.508, 0.0], [0.0, 0.0, 33.7]], "atoms_ang": ["Cd 2.137 3.736 7.845", "Cd 6.472 6.238 9.529", "Cd 8.472 2.388 9.897", "Cd 10.809 6.436 9.894", "Se 2.140 1.340 8.892", "Se 4.214 4.935 8.889", "Se 6.475 1.235 8.707", "Se 8.733 4.936 8.892", "Cd 4.477 2.388 9.894", "Cd 8.610 7.473 13.328", "Cd 10.821 3.744 13.322", "Cd 13.031 7.473 13.327", "Se 4.329 2.487 12.519", "Se 6.485 6.246 12.252", "Se 8.643 2.487 12.519", "Se 10.820 6.258 12.519", "Cd 6.486 3.794 13.327", "Cd 10.837 8.758 16.867", "Cd 13.004 5.005 16.867", "Cd 15.171 8.758 16.867", "Se 6.502 3.753 15.983", "Se 8.669 7.507 15.983", "Se 10.837 3.753 15.983", "Se 13.004 7.507 15.983", "Cd 8.669 5.005 16.867", "Cd 13.006 10.011 20.360", "Cd 15.169 6.255 20.420", "Cd 17.337 10.013 20.419", "Se 8.669 5.005 19.522", "Se 10.837 8.758 19.522", "Se 13.004 5.005 19.522", "Se 15.171 8.758 19.522", "Cd 10.839 6.253 20.419", "Cd 15.130 11.237 24.000", "Cd 17.353 7.516 23.926", "Cd 19.577 11.238 24.003", "Se 10.870 6.254 23.085", "Se 13.017 10.017 22.988", "Se 15.167 6.253 23.086", "Se 17.354 10.040 23.085", "Cd 13.020 7.580 24.003", "Cd 17.353 10.202 26.663", "Cd 19.679 6.172 26.663", "Cd 19.361 13.680 26.664", "Se 13.019 7.762 26.651", "Se 14.972 11.146 26.648", "Se 17.354 7.516 26.618", "Se 19.733 11.146 26.651"]}}, "notes_on_the_results": {"doubts": ["The narrow slab's relaxation reaches its held middle, whose bonds changed by up to 2.7% and whose forces reach 0.5 eV/Å. So a thicker slab may give a lower work.", "The narrow slab relaxed without the dipole correction, though its faces' levels differ by 4.2 eV. With it its ions would move a little, and those levels with them.", "The cut's two faces differ, and charge or a field can pass between them through so thin a slab. The work may then depend on its thickness. The rigid cut has no gap, as is usual for a polar cut, whose work may be much lower with a stepped cut in a larger cell than was searched."]}, "run_times": ["r²SCAN relaxation of the crystal, in VASP (2 atoms): 182 s on 16 vCPUs (AMD EPYC).", "a search of cuts and their faces on the learned potential PET-MAD (12 atoms): 97 s on 16 vCPUs (Intel Xeon).", "r²SCAN relaxation of a slab, in VASP, 2 runs (12 atoms): 215 to 289 s each on 16 vCPUs (AMD EPYC).", "r²SCAN trial of moments, in VASP, 3 runs (12 atoms): 285 to 416 s each on 16 vCPUs (AMD EPYC).", "r²SCAN relaxation of a slab, from a shake, in VASP (12 atoms): 455 s on 16 vCPUs (AMD EPYC).", "r²SCAN single point of the closed cell, in VASP, 2 runs (12 atoms): 41 to 224 s each on 16 vCPUs (AMD EPYC).", "r²SCAN single point of a slab, in VASP, 3 runs (12 atoms): 224 to 1,416 s each on 16 vCPUs (AMD EPYC, Intel Xeon).", "r²SCAN single point of a partly opened cut, in VASP, 10 runs (12 atoms): 103 to 204 s each on 16 vCPUs (AMD EPYC, Intel Xeon).", "PBEsol relaxation of the crystal, in VASP (2 atoms): 34 s on 16 vCPUs (Intel Xeon).", "PBEsol single point of the closed cell, in VASP (12 atoms): 69 s on 16 vCPUs (Intel Xeon).", "PBEsol single point of a slab, in VASP, 2 runs (12 atoms): 146 to 160 s each on 16 vCPUs (AMD EPYC, Intel Xeon).", "PBEsol single point of a partly opened cut, in VASP (12 atoms): 182 s on 16 vCPUs (AMD EPYC).", "r²SCAN+rVV10 single point of the closed cell, in VASP (12 atoms): 123 s on 16 vCPUs (AMD EPYC).", "r²SCAN+rVV10 single point of a slab, in VASP, 2 runs (12 atoms): 360 to 596 s each on 16 vCPUs (AMD EPYC).", "r²SCAN+rVV10 single point of a partly opened cut, in VASP (12 atoms): 179 s on 16 vCPUs (AMD EPYC).", "HSE06 single point of the closed cell, in VASP (12 atoms): 311 s on 32 vCPUs (Intel Xeon).", "HSE06 single point of a slab, in VASP, 3 runs (12 to 48 atoms): 2,133 to 6,106 s each on 32 vCPUs (AMD EPYC).", "a search of faces in a wider cell on the learned potential PET-MAD, 4 runs (24 to 48 atoms): 960 to 6,734 s each on 16 vCPUs (AMD EPYC).", "r²SCAN relaxation of a slab, in VASP, 4 runs (48 atoms): 1,505 to 3,180 s each on 32 vCPUs (AMD EPYC, Intel Xeon).", "r²SCAN relaxation of a slab, from a shake, in VASP (48 atoms): 4,640 s on 32 vCPUs (AMD EPYC).", "r²SCAN single point of a slab, in VASP, 4 runs (48 atoms): 564 to 2,711 s each on 32 vCPUs (AMD EPYC, Intel Xeon).", "PBEsol single point of a slab, in VASP, 2 runs (48 atoms): 1,773 to 3,446 s each on 32 vCPUs (AMD EPYC).", "r²SCAN+rVV10 single point of a slab, in VASP, 2 runs (48 atoms): 3,345 to 3,510 s each on 32 vCPUs (AMD EPYC).", "r²SCAN phonons and stiffness of the unstrained crystal, in VASP (32 atoms): 2,410 s on 32 vCPUs (AMD EPYC)."]}